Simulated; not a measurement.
{"title": "Ordered monolayers of R–Si(OH)₃ (R = octyl) on Si(111), with one OH on each top Si atom", "method": "Plane-wave PAW DFT in VASP 6.6.1, at 0 K with no vibrations. rev-vdW-DF2 relaxed the structures, and r²SCAN+rVV10, optB88-vdW and BEEF-vdW are single points on those. The three vdW-DFs use VASP's recommended PAW datasets at 500 eV, and r²SCAN+rVV10 harder ones at 600 eV. The single points have real-space projectors, a dipole correction and on a metal a finer mesh of k-points than the relaxations. Smearing is Gaussian, of 0.15 eV on a metal and otherwise 0.03, and energies are extrapolated to none. At each density, rigid molecules with extended chains were packed from random starts, the learned potential PET-MAD-S with D3 relaxed and varied the best of those, and DFT relaxed the lowest few. The free molecule is the lowest of up to four conformers, with its chain extended.", "known_errors": "This kind of calculation missed our marks against measured monolayers, each of which was compared at its measured density, or else at the one with the lowest energy per molecule. For 33 layers the change of work function was off by 0.5 to 0.6 eV (69 to 87%, by the functional), mostly too negative, which is about as poor as guessing one value. Only 8 of those were measured from a clean face, and there rev-vdW-DF2 was off by 0.4 eV (56%). The tilts of 22 were off by 23° (109%), mostly too large. The thicknesses of 13 were off by 18%, and the densities of 18 by 19%, both mostly too small. The energies are unchecked. A second, harder search of 55 random layers found a packing over 0.1 eV lower for 3 of them, by up to 0.3 eV (16%). It moved their changes of work function, which depend strongly on the packing, by about 0.14 eV (12%) on average, and by up to 1.6 eV. Finer k-points moved 16 layers' energies by at most 0.02 eV (0.3% on average). The layer is a perfect crystal with at most three molecules in its cell, on a flat face. So small a cell can space the heads unevenly, which overstates a layer's crowding. A real layer has disordered chains, domains and pinholes, and may rebuild the face, as thiolates do on Cu, Ag and Au by binding adatoms. The search started from the stated form of the head, with acidic protons free to move, so another form may be lower. No barrier to forming the layer, or to its falling apart, was calculated. The energies leave out the entropy that a gas loses on binding, and any solvent, so they don't by themselves say which density forms. Its silanols aren't condensed with each other, as a real silane layer's partly are.", "face": {"name": "Si(111), with one OH on each top Si atom", "made": "The slab was cut from the bulk crystal, with 3 bilayers and an H-capped back. The lowest bilayer and its H are held. The best arrangements from annealing with the learned potential PET-MAD-S were at most 0.01 eV lower in DFT. It keeps the lattice constants of r²SCAN+rVV10, and was relaxed again in each layer's own cell.", "caveat": "The full, ordered layer is an idealised ending."}, "molecule": {"formula": "C₈H₂₀O₃Si", "smiles": "O[Si](O)(O)CCCCCCCC", "R": "octyl"}, "equation": "O–H* + R–Si(OH)₃ → O–Si(OH)₂R* + H₂O", "notation": "* marks what is on the face, and a negative energy is downhill from the clean face and the gas. A tilt is from the face's normal, and the thickness runs from the clean face's highest atom to each molecule's highest, both other than H, and is averaged over the cell's molecules. The change of work function is that of the vacuum level over the face, against that under the slab. It leaves out band bending.", "layers": [{"molecules_per_nm²": 3.91, "area_per_molecule_Å²": 25.6, "molecules_in_the_cell": 2, "k_points": "2×3", "energy_of_the_equation_per_molecule_eV": {"rev-vdW-DF2": -1.45, "r²SCAN+rVV10": -1.43, "optB88-vdW": -1.78, "BEEF-vdW": -0.96}, "energy_per_area_in_rev-vdW-DF2_eV_per_nm²": -5.7, "change_of_work_function_eV": {"rev-vdW-DF2": 0.56, "r²SCAN+rVV10": 0.61, "optB88-vdW": 0.56, "BEEF-vdW": 0.52}, "tilt_of_each_tail_degrees": [44, 42], "thickness_Å": 9.4, "gauche_bonds_within_the_cell's_tails": 1, "each_molecule's_bonds_to_the_face_Å": ["Si–O 1.69", "Si–O 1.65"], "packings_relaxed_with_the_potential": 80, "DFT's_other_packings_above_it_eV_per_molecule": [0.04, 0.06]}, {"molecules_per_nm²": 3.13, "area_per_molecule_Å²": 32.0, "molecules_in_the_cell": 2, "k_points": "2×3", "energy_of_the_equation_per_molecule_eV": {"rev-vdW-DF2": -1.64, "r²SCAN+rVV10": -1.62, "optB88-vdW": -1.97, "BEEF-vdW": -1.2}, "energy_per_area_in_rev-vdW-DF2_eV_per_nm²": -5.1, "change_of_work_function_eV": {"rev-vdW-DF2": 0.28, "r²SCAN+rVV10": 0.32, "optB88-vdW": 0.28, "BEEF-vdW": 0.25}, "tilt_of_each_tail_degrees": [57, 52], "thickness_Å": 7.8, "gauche_bonds_within_the_cell's_tails": 0, "each_molecule's_bonds_to_the_face_Å": ["Si–O 1.64", "Si–O 1.65"], "packings_relaxed_with_the_potential": 80, "DFT's_other_packings_above_it_eV_per_molecule": [0.15, 0.19]}], "between_the_densities": {"molecules_per_nm²_with_the_lowest_energy_per_molecule": {"rev-vdW-DF2": 3.13, "r²SCAN+rVV10": 3.13, "optB88-vdW": 3.13, "BEEF-vdW": 3.13}, "one_density_is_within_0.05_eV_of_the_lowest_in_every_method": true, "energy_of_each_added_molecule_eV": {"from 3.13 to 3.91 per nm²": {"rev-vdW-DF2": -0.7, "r²SCAN+rVV10": -0.6, "optB88-vdW": -1.0, "BEEF-vdW": 0.0}}, "note": "An added molecule's energy is a small difference between two layers, which magnifies their errors several times."}, "structure_of_one_layer": {"molecules_per_nm²": 3.91, "cell_Å": [[-3.844, 6.657, 0.0], [-5.766, -3.329, 0.0], [0.0, 0.0, 42.0]], "atoms_Å": ["Si -5.77 1.11 2.50 held", "H -5.77 1.11 1.00 held", "Si -1.92 3.33 3.28 held", "Si -3.84 -0.01 5.63", "Si -5.76 -1.11 6.41", "Si -5.78 5.55 8.83", "Si -7.71 4.46 9.64", "O -7.78 4.55 11.33", "Si -3.84 -2.22 2.50 held", "H -3.84 -2.22 1.00 held", "Si 0.00 0.00 3.28 held", "Si -5.77 3.33 5.65", "Si -7.69 2.23 6.44", "Si -3.82 2.19 8.77", "Si -5.78 1.12 9.51", "O -5.86 1.18 11.18", "H -5.03 0.96 11.74", "Si -1.92 1.11 2.50 held", "H -1.92 1.11 1.00 held", "Si -3.84 0.00 3.28 held", "Si -5.78 -3.34 5.64", "Si -1.93 -1.11 6.46", "Si -7.72 2.24 8.81", "Si -3.86 4.39 9.55", "O -3.92 4.25 11.22", "H -3.25 4.79 11.77", "Si -3.84 4.44 2.50 held", "H -3.84 4.44 1.00 held", "Si -5.77 3.33 3.28 held", "Si -7.69 0.01 5.64", "Si -3.83 2.21 6.42", "Si -5.75 -1.11 8.75", "Si -1.87 1.13 9.60", "O -1.67 1.25 11.24", "Si -3.56 -2.97 12.74", "O -3.96 -4.55 12.49", "O -1.94 -2.83 12.97", "C -4.42 -2.32 14.24", "C -3.60 -2.52 15.53", "C -4.46 -2.41 16.79", "C -5.31 -3.65 17.07", "C -6.12 -3.50 18.36", "C -6.84 -4.78 18.79", "C -7.69 -4.59 20.05", "C -8.31 -5.89 20.55", "H -3.20 -5.04 12.03", "H -1.28 -2.83 12.21", "H -5.37 -2.88 14.30", "H -4.70 -1.26 14.13", "H -3.10 -3.51 15.52", "H -2.78 -1.77 15.55", "H -3.81 -2.23 17.66", "H -5.11 -1.52 16.71", "H -4.65 -4.53 17.15", "H -5.99 -3.85 16.22", "H -5.45 -3.17 19.18", "H -6.87 -2.69 18.23", "H -6.09 -5.58 18.97", "H -7.47 -5.15 17.96", "H -8.48 -3.85 19.84", "H -7.06 -4.15 20.85", "H -8.96 -5.72 21.42", "H -7.53 -6.62 20.85", "H -8.92 -6.37 19.77", "Si -2.29 0.92 12.74", "O -3.85 0.37 12.47", "O -1.44 -0.25 13.49", "C -2.25 2.44 13.81", "C -2.44 2.19 15.32", "C -3.87 1.83 15.71", "C -4.00 1.42 17.17", "C -5.44 1.21 17.63", "C -5.56 0.59 19.02", "C -7.01 0.36 19.45", "C -7.14 -0.31 20.82", "H -3.90 -0.53 12.04", "H -1.60 -1.22 13.35", "H -3.00 3.16 13.45", "H -1.27 2.92 13.62", "H -1.76 1.38 15.65", "H -2.14 3.09 15.87", "H -4.53 2.70 15.49", "H -4.25 1.01 15.07", "H -3.53 2.19 17.82", "H -3.43 0.49 17.33", "H -5.98 2.19 17.61", "H -5.97 0.57 16.90", "H -5.05 1.24 19.76", "H -5.02 -0.37 19.04", "H -7.51 -0.26 18.68", "H -7.55 1.33 19.46", "H -8.19 -0.49 21.09", "H -6.69 0.31 21.61", "H -6.63 -1.29 20.82"]}, "run_times": ["rev-vdW-DF2 relaxation of a molecule in VASP, with the learned potential PET-MAD-S choosing the steps (32 atoms): 605 s on 32 vCPUs (AMD EPYC).", "single points of a molecule in VASP, in rev-vdW-DF2, optB88-vdW, BEEF-vdW (32 atoms): 441 s on 32 vCPUs (AMD EPYC).", "single points of a molecule in VASP, in r²SCAN+rVV10 (32 atoms): 290 s on 32 vCPUs (AMD EPYC).", "rev-vdW-DF2 relaxation of a molecule in VASP, with the learned potential PET-MAD-S choosing the steps (3 atoms): 206 s on 8 vCPUs (AMD EPYC).", "single points of a molecule in VASP, in rev-vdW-DF2, optB88-vdW, BEEF-vdW (3 atoms): 410 s on 8 vCPUs (AMD EPYC).", "single points of a molecule in VASP, in r²SCAN+rVV10 (3 atoms): 295 s on 8 vCPUs (AMD EPYC).", "search over packings with the learned potential PET-MAD-S and D3, 2 runs (94 to 103 atoms): 593 to 671 s each on 32 vCPUs (Intel Xeon).", "rev-vdW-DF2 relaxation in VASP, with the learned potential PET-MAD-S choosing the steps, 6 runs (94 to 103 atoms): 266 to 488 s each on 32 vCPUs (AMD EPYC, Intel Xeon).", "rev-vdW-DF2 relaxation in VASP, with the learned potential PET-MAD-S choosing the steps, 4 runs (36 to 45 atoms): 339 to 508 s each on 16 vCPUs (AMD EPYC, Intel Xeon).", "single points in VASP, in rev-vdW-DF2, optB88-vdW, BEEF-vdW, 2 runs (94 to 103 atoms): 306 to 368 s each on 32 vCPUs (AMD EPYC, Intel Xeon).", "single points in VASP, in r²SCAN+rVV10, 4 runs (36 to 103 atoms): 227 to 528 s each on 32 vCPUs (AMD EPYC, Intel Xeon).", "single points in VASP, in rev-vdW-DF2, with spin, 2 runs (94 to 103 atoms): 236 to 352 s each on 32 vCPUs (AMD EPYC, Intel Xeon).", "single points in VASP, in rev-vdW-DF2, optB88-vdW, BEEF-vdW, 2 runs (36 to 45 atoms): 382 to 538 s each on 16 vCPUs (AMD EPYC, Intel Xeon)."]}